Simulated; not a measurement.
{"film": "amorphous In–Ga oxide (In:Ga = 3:1)", "defect": "an added H₂ molecule", "series": "H₂ molecules in amorphous In–Ga oxide (In:Ga = 3:1), from site to site", "method": "Plane-wave PAW DFT in our DFT code, at the one k-point (¼, ¼, ¼) and at the film's own fixed lattice. r²SCAN found the structures, with the middle of a smooth cutoff at 330 eV in the searches and then at 540 eV. HSE06, DD-PBE0 and HISS are single points at those structures, at 510 eV. DD-PBE0 has 1/ε∞ = 0.255 of exact exchange, by the film's calculated ε∞, and HISS is a double range-separated hybrid. An even number of electrons was relaxed without spin, and then tested for a lower magnetic state in r²SCAN, but in the hybrids only at saddles with a narrow gap. \"HSE06, relaxed\" is no single point, but has each structure converged again in HSE06. At each charge DFT relaxed starting structures about the site, and for a full shell that stayed there a learned potential proposed more. The lowest form at the site was taken, which needn't be the lowest in the cell. Where hops were searched, it then settled, step by step, into any lower minimum that it reaches with its electrons kept, either over less than 0.2 eV or, if that minimum is no hop away, by a way no higher than its lowest hop. Values are for the settled form unless they say otherwise. Only intact H₂ was searched, and a split pair may lie lower. Its turning is treated as a harmonic vibration, which is crude in a wide void. A hop moves an O or H by over 1.5 Å to another site, or changes what an H is bonded to. It keeps any trapped electrons at every minimum and saddle on its way, and in r²SCAN has a barrier back of at least 0.15 eV. Its barrier is r²SCAN's highest saddle over the start, with no zero-point energy or correction for images. Where it has several, those within 0.1 eV of that one were tested too, and some lower ones, as where its prefactor is large. Its rate adds the waiting time over any of them that lengthens the wait by a quarter or more in some method. An untested one may still be the slowest. A rate is along that one way, and counts no time in any minimum but the start. A hop's end may fall further. A single hop may be undone, so these aren't the activation energies of diffusion. Climbing-image nudged elastic bands (NEBs) ran towards the likeliest neighbouring minima. A saddle was sought at each hump, and any that converged was relaxed down both sides, until saddles, or NEBs with no hump, joined the two ends, or a few rounds had run. The lowest hops found are given, with each sort of end in turn. Rates are from harmonic transition-state theory with quantum modes and no thermal expansion, times Skodje and Truhlar's tunnelling factor for a parabolic barrier. A prefactor is one saddle's rate divided by exp(−barrier/kT), so it includes the zero-point energy, which the barrier leaves out. Every method's rate has r²SCAN's prefactor, in which any other mode within 15 cm⁻¹ of zero counts as 15. The modes are the whole cell's, at the lower cutoff. Structures and charges are r²SCAN's. In, Ga and Zn count as bonded to O within 2.65, 2.35 and 2.5 Å, and to H within 2.45, 2.2 and 2.25. A bond to O is broken or made if it passes that by 0.15 Å on both sides. Coordinates are in Å from the O, the vacant site, the H or the middle of two H.", "film's_making": "The film is modelled by 8 cubic, periodic and stoichiometric cells of 180 atoms, with no surface and no hydrogen of their own. A learned potential cooled each from a melt, at 10 K/ps from 1,900 to 700 K, at no pressure. r²SCAN relaxed the cells to zero pressure, though a cube keeps a shear stress of about 1 GPa, and aged them: it put a vacancy (neutral, and +2) or a proton at each O, or a hydride beside each metal atom, relaxed, undid that and relaxed again, and kept any form that was over 0.04 eV lower with no O–O or metal–metal bond. A wider search can still find lower ones. A sputtered or ALD film isn't made so, and its structure may differ.", "known_errors": "At 34 sites r²SCAN's search was repeated with twice the effort and another seed. Of their 50 lowest barriers, 37 stayed within 0.05 eV. The rest moved by a median of 24%, and three several-fold, mostly as the defect began in another form. At the full cutoff and with opposite finite differences, 12 hops' r²SCAN prefactors moved by 0.08 of a decade (root mean square; 20%), but the harmonic approximation itself wasn't tested. Converged again in cells eight times as large, in r²SCAN at the lower cutoff, 61 barriers moved by 0.10 eV (root mean square; 12% of their mean), and most where the defect rearranges the film widely. Nine more had saddles whose filled level lay over r²SCAN's conduction edge or within 0.3 eV of it, and at least four of those ionised. Even with their electrons kept at the defect, the nine fell by 25% on average (17% in HSE06 at those structures), and two by over 75%. At the same structures, 31 r²SCAN barriers differed in VASP by 0.05 eV (root mean square; 6%). Against the RPA at the same structures, 36 barriers of defects with H were on average 12% lower in r²SCAN, and 7 to 8% in HSE06 and DD-PBE0, while HISS's scattered by 12%. For 24 of bare vacancies, the root mean square difference was 5% in HSE06 and DD-PBE0, 10% in r²SCAN and 14% in HISS.", "lab_check": "We found no measured barrier or rate that is known to be this defect's, so these values are unchecked. Models of films' anneals and transistors' drift that were built on like calculations have missed their tests against measurements.", "cell": {"atoms": "In54 Ga18 O108", "side_Å": 13.21, "film's_density_g/cm³": 6.51}, "site": "cell 5, site 119, an O that was chosen beside its cell's widest void", "charges": [{"charge": "0", "start": {"hydrogen_is": "H₂", "hydrogen": [{"nearest_O_Å": 1.937, "other_H_Å": 0.752, "Bader_charge_e": 0.09}, {"nearest_O_Å": 2.335, "other_H_Å": 0.752, "Bader_charge_e": -0.11}]}, "search": "33 relaxations at neighbouring places, 33 NEBs and 33 saddles", "hops": [{"hop": "H₂ moves to another place", "saddles_on_the_way": 1, "H_moves_Å": [4.33, 4.95], "film's_change": {"furthest_move": "O by 0.16 Å"}, "saddle": {"its_unstable_mode_moves_most": "H", "hydrogen": [{"nearest_O_Å": 2.137, "other_H_Å": 0.744, "Bader_charge_e": -0.05}, {"nearest_O_Å": 2.275, "other_H_Å": 0.744, "Bader_charge_e": 0.03}], "atoms_within_3.5_Å_of_the_moving_H_xyz": "H 0.00 0.00 0.00; H -0.59 -0.24 -0.38; O -0.77 1.55 1.48; O 0.80 -2.02 0.88; O -1.25 -1.54 -1.94; O -0.43 1.88 -2.04; In -1.61 2.30 -0.36; In -0.29 -0.04 -2.86; In -0.14 -2.87 -0.77; O 1.96 2.39 -0.34; O 1.96 -2.05 -1.57; Ga -2.00 0.71 2.53; In 0.98 2.75 1.65; Ga 0.34 -2.12 2.61; O 1.75 0.76 -2.91", "imaginary_wavenumber_cm⁻¹": 202}, "end": {"hydrogen_is": "H₂", "hydrogen": [{"nearest_O_Å": 2.033, "other_H_Å": 0.76, "Bader_charge_e": 0.05}, {"nearest_O_Å": 2.163, "other_H_Å": 0.76, "Bader_charge_e": -0.07}]}, "end_over_the_start_eV": {"r²SCAN": -0.13, "HSE06": -0.09, "DD-PBE0": -0.1, "HISS": -0.06, "HSE06, relaxed": -0.1}, "barrier_eV": {"r²SCAN": 0.21, "HSE06": 0.24, "DD-PBE0": 0.24, "HISS": 0.28, "HSE06, relaxed": 0.24}, "barrier's_range_across_methods": {"eV": 0.07, "percent_of_their_mean": 28}, "zero-point_change_eV": -0.02, "rates": {"100 °C": {"prefactor_THz": 7.7, "log10_of_the_rate_per_second": {"r²SCAN": 10.1, "HSE06": 9.6, "DD-PBE0": 9.6, "HISS": 9.1, "HSE06, relaxed": 9.6}, "range_in_decades": 0.9, "H's_rate_over_D's": 1.3}, "250 °C": {"prefactor_THz": 7.7, "log10_of_the_rate_per_second": {"r²SCAN": 10.9, "HSE06": 10.5, "DD-PBE0": 10.5, "HISS": 10.2, "HSE06, relaxed": 10.5}, "range_in_decades": 0.7, "H's_rate_over_D's": 1.3}, "400 °C": {"prefactor_THz": 7.7, "log10_of_the_rate_per_second": {"r²SCAN": 11.3, "HSE06": 11.1, "DD-PBE0": 11.1, "HISS": 10.8, "HSE06, relaxed": 11.1}, "range_in_decades": 0.5, "H's_rate_over_D's": 1.3}}}, {"hop": "from H₂ to one H on metal and a hydroxyl", "saddles_on_the_way": 1, "H_moves_Å": [0.92, 2.37], "film's_change": {"furthest_move": "Ga by 0.33 Å"}, "saddle": {"its_unstable_mode_moves_most": "H", "hydrogen": [{"nearest_O_Å": 1.221, "next_O_Å": 2.87, "between_those_O_Å": 2.95, "nearest_O's_metals": "Ga at 1.92 Å (4 O), In at 2.17 Å (6 O), In at 2.39 Å (6 O)", "other_H_Å": 1.018, "Bader_charge_e": 0.41}, {"nearest_O_Å": 2.193, "its_metals": "Ga at 1.98 Å (4 O)", "other_H_Å": 1.018, "Bader_charge_e": -0.43}], "atoms_within_3.5_Å_of_the_moving_H_xyz": "H 0.00 0.00 0.00; H 0.90 -0.46 0.15; O -0.90 0.80 0.21; Ga 0.44 1.63 1.32; O 1.61 2.37 0.14; In -2.56 -0.03 1.33; Ga 2.45 -1.13 1.17; O -1.59 -1.84 1.79; Ga -0.34 -2.90 0.88; O 0.75 0.72 2.90; O 1.04 -2.03 2.13; O 1.04 -3.15 -0.37; O 1.08 -0.59 -3.13; In -2.28 2.31 -1.03; O 3.23 -1.06 -0.46", "imaginary_wavenumber_cm⁻¹": 986}, "end": {"hydrogen_is": "one H on metal and a hydroxyl", "hydrogen": [{"nearest_O_Å": 0.971, "next_O_Å": 2.88, "between_those_O_Å": 3.02, "nearest_O's_metals": "Ga at 2.10 Å (4 O), In at 2.23 Å (6 O), In at 2.31 Å (6 O)", "other_H_Å": 2.127, "Bader_charge_e": 0.6}, {"nearest_O_Å": 2.383, "its_metals": "Ga at 1.71 Å (4 O), Ga at 1.77 Å (4 O)", "other_H_Å": 2.127, "Bader_charge_e": -0.49}]}, "end_over_the_start_eV": {"r²SCAN": 0.06, "HSE06": 0.07, "DD-PBE0": 0.07, "HISS": 0.18, "HSE06, relaxed": 0.07}, "barrier_eV": {"r²SCAN": 0.69, "HSE06": 0.77, "DD-PBE0": 0.78, "HISS": 0.97, "HSE06, relaxed": 0.76}, "barrier's_range_across_methods": {"eV": 0.28, "percent_of_their_mean": 36}, "zero-point_change_eV": -0.09, "rates": {"100 °C": {"prefactor_THz": 130.0, "log10_of_the_rate_per_second": {"r²SCAN": 4.8, "HSE06": 3.8, "DD-PBE0": 3.6, "HISS": 1.0, "HSE06, relaxed": 3.9}, "range_in_decades": 3.8, "H's_rate_over_D's": 3.9}, "250 °C": {"prefactor_THz": 41.0, "log10_of_the_rate_per_second": {"r²SCAN": 7.0, "HSE06": 6.2, "DD-PBE0": 6.1, "HISS": 4.3, "HSE06, relaxed": 6.3}, "range_in_decades": 2.7, "H's_rate_over_D's": 2.8}, "400 °C": {"prefactor_THz": 22.0, "log10_of_the_rate_per_second": {"r²SCAN": 8.2, "HSE06": 7.6, "DD-PBE0": 7.5, "HISS": 6.1, "HSE06, relaxed": 7.7}, "range_in_decades": 2.1, "H's_rate_over_D's": 2.3}}}, {"hop": "from H₂ to one H on metal and a hydroxyl", "saddles_on_the_way": 1, "H_moves_Å": [1.96, 3.4], "film's_change": {"furthest_move": "Ga by 0.36 Å"}, "saddle": {"its_unstable_mode_moves_most": "H", "hydrogen": [{"nearest_O_Å": 2.172, "its_metals": "Ga at 1.82 Å (4 O)", "other_H_Å": 0.946, "Bader_charge_e": -0.39}, {"nearest_O_Å": 1.278, "next_O_Å": 2.65, "between_those_O_Å": 3.57, "nearest_O's_metals": "Ga at 1.84 Å (4 O), In at 2.10 Å (6 O)", "other_H_Å": 0.946, "Bader_charge_e": 0.38}], "atoms_within_3.5_Å_of_the_moving_H_xyz": "H 0.00 0.00 0.00; H -0.81 0.19 0.45; O 1.07 -0.66 -0.23; Ga 0.84 -1.02 1.56; Ga -1.42 1.66 1.34; In 0.43 -1.79 -1.88; O -0.22 2.62 0.31; O 1.54 0.51 2.27; O -0.71 -1.85 2.30; O -0.76 -2.97 -0.20; O -0.70 -0.41 -2.97; O -2.92 1.09 0.35; O -1.09 0.89 3.05", "imaginary_wavenumber_cm⁻¹": 842}, "end": {"hydrogen_is": "one H on metal and a hydroxyl", "hydrogen": [{"nearest_O_Å": 2.411, "its_metals": "Ga at 1.68 Å (4 O), Ga at 1.78 Å (4 O)", "other_H_Å": 2.333, "Bader_charge_e": -0.47}, {"nearest_O_Å": 0.97, "next_O_Å": 2.6, "between_those_O_Å": 3.46, "nearest_O's_metals": "Ga at 1.94 Å (4 O), In at 2.18 Å (6 O), In at 2.56 Å (7 O)", "other_H_Å": 2.333, "Bader_charge_e": 0.59}]}, "end_over_the_start_eV": {"r²SCAN": -0.09, "HSE06": -0.14, "DD-PBE0": -0.13, "HISS": -0.08, "HSE06, relaxed": -0.16}, "barrier_eV": {"r²SCAN": 0.82, "HSE06": 0.84, "DD-PBE0": 0.85, "HISS": 0.96, "HSE06, relaxed": 0.84}, "barrier's_range_across_methods": {"eV": 0.14, "percent_of_their_mean": 17}, "zero-point_change_eV": -0.05, "rates": {"100 °C": {"prefactor_THz": 29.0, "log10_of_the_rate_per_second": {"r²SCAN": 2.4, "HSE06": 2.1, "DD-PBE0": 2.0, "HISS": 0.4, "HSE06, relaxed": 2.1}, "range_in_decades": 2.0, "H's_rate_over_D's": 2.6}, "250 °C": {"prefactor_THz": 13.0, "log10_of_the_rate_per_second": {"r²SCAN": 5.2, "HSE06": 5.1, "DD-PBE0": 4.9, "HISS": 3.8, "HSE06, relaxed": 5.1}, "range_in_decades": 1.4, "H's_rate_over_D's": 2.2}, "400 °C": {"prefactor_THz": 8.7, "log10_of_the_rate_per_second": {"r²SCAN": 6.8, "HSE06": 6.7, "DD-PBE0": 6.6, "HISS": 5.7, "HSE06, relaxed": 6.7}, "range_in_decades": 1.1, "H's_rate_over_D's": 2.0}}}]}], "note_on_the_runs": "A run of rough relaxations has up to four, with the time of all and the steps of the longest.", "run_times": ["rough r²SCAN relaxations of a search, in our DFT code, 9 runs (182 atoms): 139 to 608 s each on 8 vCPUs (AMD EPYC).", "rough r²SCAN bands, with their saddles and descents, in our DFT code, 33 runs (182 atoms): 136 to 2,951 s each on 8 vCPUs (AMD EPYC, Intel Xeon).", "r²SCAN saddle search and single point, in our DFT code, 3 runs (182 atoms): 252 to 363 s each on 8 vCPUs (AMD EPYC).", "single points in HSE06, DD-PBE0, HISS, with the search for lower states, in our DFT code, 6 runs (182 atoms): 39 to 62 s each on one H200.", "HSE06 saddle search and single point, in our DFT code, 3 runs (182 atoms): 27 to 32 s each on one H200.", "r²SCAN relaxation and single point, in our DFT code, 3 runs (182 atoms): 235 to 313 s each on 8 vCPUs (AMD EPYC).", "HSE06 relaxation and single point, in our DFT code, 3 runs (182 atoms): 21 to 22 s each on one H200.", "the whole cell's rough r²SCAN force constants, by finite differences, in our DFT code, 4 runs (182 atoms): 188 to 197 s each on one H200."]}